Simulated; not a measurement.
{"material": "Fd-3m Bi₂Ru₂O₇(100) on Fm-3m SrTe(100)", "family": "metals on semiconductors and insulators", "design": {"substrate": "SrTe", "film": "Bi2Ru2O7", "fit": 1}, "method": "One abrupt interface between two stoichiometric slabs in vacuum, at 0 K, with the film strained to the substrate. Indices are on the axes of each space group's standard setting. Each crystal was relaxed beforehand in r²SCAN+rVV10 in VASP. The learned potential PET-MAD ranked its faces and endings, and with D3 chose the arrangement, and but for magnetic metals and some other magnets set the film's thinning and inner displacements and each slab's far face, which DFT holds as they are. r²SCAN+rVV10 in our DFT code (PAW, 480 eV, dipole correction) relaxed up to 6 Å on each side of the interface, and the same atoms of each slab alone, for up to three pairs of endings. The values are those of the pair with the highest work of separation less the cost of its two cuts, which is the potential's less what the bare slabs gain in DFT. Band edges are those of the unstrained bulk crystals in HSE06, plus any spin–orbit shift from r²SCAN in VASP, lined up by the atoms' potentials in each slab's middle, and followed to the interface along any field there.", "check_against_measurements": {"summary": "The barriers were compared with published measurements on 249 pairs, whatever face was measured and with a pair's two barriers related by its measured gap, and were 0.45 eV off for electrons and 0.53 for holes (root mean square), with the largest misses on wide gaps. Their differences between two substrates under one metal beat predicting none, though for electrons only narrowly without the gaps of over 5 eV, but those between two metals on one substrate didn't: they were 0.44 eV off against 0.38, though 70% of those measured at 0.2 eV or more had the right sign. The works were compared with those of 62 pairs, mostly from liquid drops on ceramics or glass and then raised by 28% (the median by which the solid metals' calculated surface energies exceed their liquids' measured surface tensions), and were 0.76 J/m² too high on average, most of all on nitrides, SiC and diamond, and their differences were worse than predicting none (1.04 against 0.54 J/m²). The dipole is unchecked. Where two metals' barriers were calculated to differ by 0.65 eV or more, the measured difference was typically a third of that, so a ranking of metals is the calculation's, and may not hold in real contacts. The 25 electron barriers that were calculated at 0.6 eV or less, with 1.5 eV or more for holes, were 0.5 eV too low on average. About a fifth of the library was added after this comparison: most of its magnets, ordered alloys and semimetals, every crystal of over 24 atoms, and those with Pr, Nd or a noble gas. Eleven electron barriers with those metals, seven of them Cr's, were then 0.77 eV off, or 0.43 without Cr on BN, which was 2.2 eV too low. Three more were stopped unfinished.", "properties": {"electron barrier": {"bar": "missed, with an error in a change of substrate of 0.63 eV, against a bar of 0.40 and 1.31 for predicting no change", "least_change_taken_as_resolved": "0.65 eV"}, "hole barrier": {"bar": "missed, with an error in a change of substrate of 0.80 eV, against a bar of 0.40 and 1.71 for predicting no change", "least_change_taken_as_resolved": "0.8 eV"}}, "failed": {"a barrier's change between two metals on one substrate": "an error of 0.44 eV, against a bar of 0.40 and 0.38 for predicting no change", "work of separation": "an error in a change of 1.04 J/m², against a bar of 0.45 and 0.54 for predicting no change"}}, "known_limit": "Against measurements of liquid metals on crystals with a gap, this method's works of separation did worse than predicting no change. They are those of ideal, clean faces, and can be many times the measured ones, above all on diamond, SiC and nitrides. Our DFT code often warns that a k-mesh, which is shifted off Γ, lacks the crystal's symmetry. For 107 bulk crystals with that warning, the HSE06 gaps were within 0.1 eV of VASP's. Its effect on the slabs is untested.", "warnings": ["Nothing tests how far the two crystals would react in time, or whether this interface could be grown. Other faces, endings or oxygen contents can give very different values."], "caution": "Some of these results are doubtful; see the notes after them.", "substrate": {"formula": "SrTe", "space_group": "Fm-3m", "lattice_lengths_A": [6.679, 6.679, 6.679], "face": "(100)", "cells_in_the_ending": 1, "outer_planes_before_relaxing": "SrTe, SrTe at 3.3 Å", "on_the_relaxed_bare_face": "each element's outermost atom lies at a depth of 0.0 Å for Te and 0.1 Å for Sr", "hse06_gap_eV": 2.2, "r2scan_rvv10_gap_without_spin_orbit_coupling_eV": 2.1, "spin_orbit_coupling_included": true, "bare_ionisation_energy_eV": 4.61, "bare_electron_affinity_eV": 2.42}, "film": {"formula": "Bi2Ru2O7", "space_group": "Fd-3m", "lattice_lengths_A": [10.266, 10.266, 10.266], "face": "(100)", "cells_in_the_ending": 1, "outer_planes_before_relaxing": "BiRu, O at 0.8 Å, O₅ at 1.3 Å, O at 1.8 Å (the cut goes through a plane of Bi₂Ru₂, and leaves it partly filled, with BiRu)", "on_the_relaxed_bare_face": "each element's outermost atom lies at a depth of 0.0 Å for Bi, 0.3 Å for Ru and 0.4 Å for O", "note": "The lattice lengths are the unstrained crystal's, and the bare levels the strained film's.", "bare_work_function_eV": 4.39}, "fit": "2 cells of Bi₂Ru₂O₇(100) on 5 of SrTe(100), with [010] along [01-3], in 111.5 Å² and 170 atoms; the film is strained by +2.9% and +2.9% in the plane and −1.5% along its normal", "values": {"electron_barrier_eV": 1.79, "hole_barrier_eV": 0.41, "work_of_separation_J_per_m2": 0.67, "shortest_distance_across_A": 2.36, "interface_dipole_eV": 0.18}, "standard_errors": {}, "definitions": {"electron_barrier_eV": "The substrate's conduction edge less the Fermi level.", "hole_barrier_eV": "The Fermi level less the substrate's valence edge.", "work_of_separation_J_per_m2": "The energy to part the interface into two relaxed slabs, with the film still strained.", "shortest_distance_across_A": "The shortest distance between an atom of the substrate and one of the film.", "interface_dipole_eV": "How far joining raises the film's levels against the substrate's, from where a common vacuum level puts them."}, "search": ["the learned potential PET-MAD, with D3's dispersion, relaxed 32 placings, and has a work of separation of 0.75 J/m² for this one", "SrTe ends, before relaxing and in one cell of its face, in SrTe, SrTe at 3.3 Å", "Bi₂Ru₂O₇ ends, before relaxing and in one cell of its face, in BiRu, O at 0.8 Å, O₅ at 1.3 Å, O at 1.8 Å (the cut goes through a plane of Bi₂Ru₂, and leaves it partly filled, with BiRu)"], "other_endings": [], "bonding": "shortest distance across 2.36 Å (O–Sr, the film's atom first); contacts within 1.17 times their covalent radii and 0.7 Å of both atoms' shortest: O–Sr 4.5 per nm² at 2.36–2.53 Å, Ru–Te 1.8 per nm² at 2.70–2.72 Å, Bi–Te 1.8 per nm² at 3.08–3.22 Å, Bi–Sr 0.9 per nm² at 3.29 Å", "structure": {"cell_A": [[4.723, 9.446, 0.0], [-9.446, 4.723, 0.0], [0.0, 0.0, 44.8]], "symbols": "Sr Te Sr Te Sr Te Sr Te Sr Te Sr Te Sr Te Sr Te Sr Te Sr Te Sr Te Sr Te Sr Te Sr Te Sr Te Sr Te Sr Te Sr Te Sr Te Sr Te Sr Te Sr Te Sr Te Sr Te Sr Te Sr Te Sr Te Sr Te Sr Te Sr Te Bi Ru O O O O O O O Bi Bi Ru Ru O O O O O O O Bi Bi Ru Ru O O O O O O O Bi Bi Ru Ru O O O O O O O Bi Bi Ru Ru O O O O O O O Bi Ru Bi Ru O O O O O O O Bi Bi Ru Ru O O O O O O O Bi Bi Ru Ru O O O O O O O Bi Bi Ru Ru O O O O O O O Bi Bi Ru Ru O O O O O O O Bi Ru", "substrate_atoms": 60, "positions_from_the_learned_potential_A": [[-2.36, 7.09, 6.89], [-4.72, 4.73, 6.77], [-4.72, 4.73, 10.11], [-2.36, 7.09, 10.15], [-2.36, 7.08, 13.46], [-4.72, 4.72, 13.46], [-4.72, 4.72, 16.8], [-2.36, 7.08, 16.8], [-2.34, 7.11, 20.12], [-4.7, 4.67, 20.05], [-4.6, 4.8, 23.22], [-2.22, 6.97, 23.36], [-2.36, 11.81, 6.89], [-4.72, 9.45, 6.77], [-4.72, 9.45, 10.11], [-2.36, 11.81, 10.15], [-2.36, 11.81, 13.46], [-4.72, 9.45, 13.46], [-4.72, 9.45, 16.8], [-2.36, 11.81, 16.8], [-2.48, 11.82, 20.2], [-4.72, 9.42, 20.16], [-4.55, 9.25, 23.85], [-2.54, 12.01, 23.64], [-7.08, 7.09, 6.89], [-9.44, 4.73, 6.77], [-9.44, 4.73, 10.11], [-7.08, 7.09, 10.15], [-7.08, 7.08, 13.46], [-9.45, 4.72, 13.46], [0.0, 0.0, 16.8], [-7.08, 7.08, 16.8], [-7.09, 7.05, 20.13], [-0.01, 0.01, 20.08], [4.13, 9.34, 25.0], [-7.05, 7.08, 23.37], [2.37, 7.09, 6.89], [0.0, 4.73, 6.77], [0.01, 4.73, 10.11], [2.36, 7.09, 10.15], [2.36, 7.08, 13.46], [0.0, 4.72, 13.46], [0.0, 4.72, 16.8], [2.36, 7.08, 16.8], [2.4, 7.1, 20.11], [0.0, 4.7, 20.09], [0.05, 4.63, 23.4], [2.5, 6.99, 23.3], [-2.36, 2.36, 6.89], [0.0, 9.45, 6.77], [0.01, 9.45, 10.11], [-2.36, 2.37, 10.15], [-2.36, 2.36, 13.46], [0.0, 9.45, 13.46], [0.0, 9.45, 16.8], [-2.36, 2.36, 16.8], [-2.3, 2.31, 20.14], [-0.02, 9.51, 20.13], [-0.29, 9.64, 23.51], [-2.48, 2.33, 23.56], [-2.09, 9.27, 38.03], [-3.99, 4.75, 37.8], [-5.68, 4.28, 37.52], [-0.19, 9.84, 37.33], [-2.82, 3.57, 37.17], [-1.31, 7.43, 36.98], [-2.51, 11.2, 37.02], [3.34, 8.8, 37.26], [-3.32, 8.88, 36.35], [-0.67, 11.55, 35.85], [0.44, 8.18, 35.94], [-2.81, 7.07, 35.7], [-1.59, 3.54, 35.72], [-2.08, 5.35, 35.03], [1.2, 6.36, 34.62], [-2.38, 10.8, 34.48], [2.82, 9.46, 34.51], [-2.86, 2.77, 34.44], [-1.4, 7.82, 34.44], [0.11, 10.04, 34.06], [-4.08, 4.43, 33.18], [-2.91, 13.0, 33.33], [-1.59, 9.43, 33.19], [1.92, 10.58, 33.32], [-3.39, 8.74, 32.49], [-2.32, 5.26, 31.99], [-0.82, 8.1, 31.98], [-3.71, 2.48, 32.06], [2.08, 9.06, 31.97], [-1.68, 10.86, 31.97], [-5.7, 4.11, 31.5], [4.07, 9.47, 30.86], [-1.91, 3.53, 30.58], [-0.51, 11.74, 30.73], [0.68, 8.21, 30.74], [0.24, 10.03, 30.0], [-1.43, 1.62, 29.21], [2.24, 8.47, 29.43], [-2.12, 11.75, 29.7], [-0.45, 7.26, 29.58], [-3.88, 3.23, 29.49], [-2.28, 5.27, 29.08], [-1.82, 9.12, 27.39], [1.6, 10.27, 28.19], [-4.04, 4.83, 28.21], [-2.8, 12.93, 28.38], [-5.82, 4.27, 27.75], [-0.15, 9.32, 25.87], [-3.22, 4.06, 26.71], [-1.2, 7.0, 26.98], [-2.14, 11.52, 27.07], [2.49, 8.53, 26.84], [-0.59, 1.87, 26.31], [0.79, 7.39, 25.92], [-1.78, 3.29, 26.01], [0.28, 2.18, 38.03], [3.1, 7.11, 37.8], [1.4, 6.64, 37.52], [-7.28, 7.48, 37.33], [-5.18, 10.65, 37.17], [-8.4, 5.07, 36.98], [-0.15, 4.12, 37.02], [-3.75, 6.43, 37.26], [-0.96, 1.79, 36.35], [1.69, 4.46, 35.85], [-6.64, 5.82, 35.94], [4.27, 9.44, 35.7], [-3.96, 10.63, 35.72], [-4.44, 12.43, 35.03], [-5.88, 4.0, 34.62], [-0.02, 3.71, 34.48], [-4.26, 7.1, 34.51], [-5.22, 9.86, 34.44], [-8.49, 5.46, 34.44], [-6.97, 7.68, 34.06], [3.0, 6.79, 33.18], [-0.55, 5.91, 33.33], [0.77, 2.34, 33.19], [-5.16, 8.22, 33.32], [-1.02, 1.66, 32.49], [-4.68, 12.34, 31.99], [-7.9, 5.74, 31.98], [-6.07, 9.57, 32.06], [-5.01, 6.7, 31.97], [0.68, 3.78, 31.97], [1.38, 6.47, 31.5], [-3.01, 7.16, 30.82], [-4.08, 10.62, 30.54], [1.87, 4.64, 30.75], [-6.41, 5.88, 30.73], [-6.92, 7.66, 29.96], [-3.49, 8.77, 29.21], [-4.81, 6.19, 29.48], [0.29, 4.48, 29.58], [-7.64, 4.99, 29.52], [-6.22, 10.33, 29.58], [-4.6, 12.3, 29.08], [0.54, 2.49, 28.16], [-5.33, 8.0, 28.12], [3.06, 7.05, 28.26], [-0.49, 5.83, 28.39], [1.32, 6.32, 27.76], [-7.14, 7.05, 26.91], [-5.4, 11.06, 26.86], [-8.28, 4.17, 26.61], [-0.44, 4.24, 27.17], [-4.47, 6.35, 26.94], [-3.45, 9.41, 26.01], [-6.36, 5.36, 25.99], [-3.73, 11.45, 26.12]], "relaxed_positions_A": [[-2.36, 7.09, 6.89], [-4.72, 4.73, 6.77], [-4.72, 4.73, 10.11], [-2.36, 7.09, 10.15], [-2.36, 7.08, 13.46], [-4.72, 4.72, 13.46], [-4.72, 4.72, 16.8], [-2.36, 7.08, 16.8], [-2.36, 7.12, 20.14], [-4.73, 4.64, 20.07], [-4.59, 4.83, 23.19], [-2.24, 7.0, 23.44], [-2.36, 11.81, 6.89], [-4.72, 9.45, 6.77], [-4.72, 9.45, 10.11], [-2.36, 11.81, 10.15], [-2.36, 11.81, 13.46], [-4.72, 9.45, 13.46], [-4.72, 9.45, 16.8], [-2.36, 11.81, 16.8], [-2.5, 11.8, 20.1], [-4.75, 9.43, 20.23], [-4.6, 9.22, 24.09], [-2.75, 11.99, 23.74], [-7.08, 7.09, 6.89], [-9.44, 4.73, 6.77], [-9.44, 4.73, 10.11], [-7.08, 7.09, 10.15], [-7.08, 7.08, 13.46], [-9.45, 4.72, 13.46], [0.0, 0.0, 16.8], [-7.08, 7.08, 16.8], [-7.11, 7.06, 20.12], [-0.02, -0.0, 20.12], [4.14, 9.36, 25.1], [-7.06, 7.07, 23.39], [2.37, 7.09, 6.89], [0.0, 4.73, 6.77], [0.01, 4.73, 10.11], [2.36, 7.09, 10.15], [2.36, 7.08, 13.46], [0.0, 4.72, 13.46], [0.0, 4.72, 16.8], [2.36, 7.08, 16.8], [2.37, 7.11, 20.08], [-0.02, 4.71, 20.13], [0.03, 4.61, 23.43], [2.44, 7.02, 23.32], [-2.36, 2.36, 6.89], [0.0, 9.45, 6.77], [0.01, 9.45, 10.11], [-2.36, 2.37, 10.15], [-2.36, 2.36, 13.46], [0.0, 9.45, 13.46], [0.0, 9.45, 16.8], [-2.36, 2.36, 16.8], [-2.31, 2.31, 20.13], [-0.04, 9.52, 20.16], [-0.32, 9.67, 23.5], [-2.49, 2.33, 23.68], [-2.01, 9.31, 38.05], [-3.91, 4.8, 37.82], [-5.6, 4.32, 37.54], [-0.12, 9.89, 37.35], [-2.74, 3.62, 37.19], [-1.23, 7.48, 37.0], [-2.43, 11.25, 37.04], [3.41, 8.84, 37.28], [-3.24, 8.92, 36.37], [-0.59, 11.6, 35.87], [0.52, 8.22, 35.96], [-2.73, 7.12, 35.72], [-1.52, 3.59, 35.74], [-2.0, 5.4, 35.05], [1.28, 6.41, 34.64], [-2.3, 10.84, 34.5], [2.9, 9.51, 34.53], [-2.78, 2.82, 34.46], [-1.32, 7.87, 34.46], [0.19, 10.09, 34.08], [-4.0, 4.48, 33.2], [-2.83, 13.04, 33.35], [-1.52, 9.48, 33.21], [2.0, 10.63, 33.34], [-3.31, 8.79, 32.51], [-2.24, 5.31, 32.01], [-0.74, 8.14, 32.01], [-3.63, 2.53, 32.08], [2.16, 9.11, 31.99], [-1.6, 10.91, 31.99], [-5.62, 4.16, 31.52], [4.18, 9.51, 30.83], [-1.78, 3.57, 30.62], [-0.42, 11.79, 30.76], [0.77, 8.26, 30.76], [0.3, 10.07, 30.02], [-1.33, 1.64, 29.23], [2.33, 8.51, 29.46], [-2.04, 11.87, 29.76], [-0.34, 7.3, 29.59], [-3.78, 3.28, 29.53], [-2.18, 5.36, 29.09], [-1.68, 9.16, 27.49], [1.68, 10.38, 28.19], [-3.96, 4.88, 28.29], [-2.72, 12.99, 28.43], [-5.78, 4.39, 27.83], [-0.14, 9.37, 25.85], [-3.15, 4.11, 26.81], [-1.14, 7.04, 27.0], [-1.91, 11.55, 27.13], [2.5, 8.63, 26.89], [-0.5, 1.9, 26.38], [0.83, 7.45, 25.92], [-1.75, 3.29, 26.12], [0.35, 2.23, 38.05], [3.17, 7.16, 37.82], [1.48, 6.68, 37.54], [-7.2, 7.52, 37.35], [-5.1, 10.7, 37.19], [-8.32, 5.12, 37.0], [-0.07, 4.16, 37.04], [-3.67, 6.48, 37.28], [-0.88, 1.84, 36.37], [1.77, 4.51, 35.87], [-6.56, 5.86, 35.96], [4.35, 9.48, 35.72], [-3.88, 10.68, 35.74], [-4.36, 12.48, 35.05], [-5.8, 4.05, 34.64], [0.06, 3.76, 34.5], [-4.19, 7.15, 34.53], [-5.14, 9.91, 34.46], [-8.41, 5.51, 34.46], [-6.89, 7.73, 34.08], [3.08, 6.84, 33.2], [-0.47, 5.96, 33.35], [0.85, 2.39, 33.21], [-5.08, 8.27, 33.34], [-0.95, 1.71, 32.51], [-4.6, 12.39, 32.01], [-7.82, 5.78, 32.01], [-5.99, 9.61, 32.08], [-4.93, 6.75, 31.99], [0.76, 3.82, 31.99], [1.46, 6.52, 31.52], [-2.92, 7.2, 30.83], [-4.02, 10.67, 30.59], [1.95, 4.68, 30.77], [-6.33, 5.95, 30.75], [-6.83, 7.71, 30.03], [-3.41, 8.81, 29.25], [-4.71, 6.24, 29.53], [0.36, 4.56, 29.61], [-7.67, 5.09, 29.52], [-6.12, 10.4, 29.57], [-4.54, 12.39, 29.1], [0.65, 2.55, 28.14], [-5.21, 8.05, 28.1], [3.12, 7.13, 28.28], [-0.41, 5.86, 28.39], [1.4, 6.3, 27.72], [-7.02, 7.08, 26.91], [-5.29, 11.31, 26.79], [-8.14, 4.23, 26.61], [-0.36, 4.31, 27.13], [-4.37, 6.43, 26.97], [-3.4, 9.49, 26.25], [-6.21, 5.4, 26.0], [-3.54, 11.58, 26.29]], "largest_force_eV_per_A": 0.084}, "notes_on_the_results": {"warnings": ["The joined cell has rearranged, moving an atom of Sr in SrTe by 1.7 Å and an atom of O in Bi₂Ru₂O₇ by 1.3 Å, and another search could end elsewhere.", "Alone, the slab of Bi₂Ru₂O₇ has rearranged, moving an atom of Ru by 1.3 Å, much as in the joined cell. Its bare levels are that slab's, and the work is measured against it.", "In the joined cell, through much of the slab of Bi₂Ru₂O₇, some distances between neighbours have changed by about 0.3 Å beyond any strain, so it may no longer have the structure that is named."]}, "run_times": ["structure search with the learned potential PET-MAD and D3 (170 atoms): 707 s on 16 vCPUs (AMD EPYC).", "r²SCAN+rVV10 potentials and edges of a bulk crystal in our DFT code (2 atoms): 7 s on 16 vCPUs (AMD EPYC).", "HSE06 band edges of a bulk crystal in our DFT code (2 atoms): 7 s on 16 vCPUs (AMD EPYC).", "r²SCAN+rVV10 relaxation of a slab in our DFT code, 3 runs (60 to 170 atoms): 61 to 1,837 s each on 16 vCPUs (AMD EPYC, Intel Xeon).", "r²SCAN+rVV10 single point of a slab in our DFT code (170 atoms): 280 s on 60 vCPUs (AMD EPYC).", "r²SCAN+rVV10 single point of a slab in our DFT code, 2 runs (60 to 110 atoms): 59 to 124 s each on 16 vCPUs (AMD EPYC)."]}